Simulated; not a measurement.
{"formula": "La2Ni4Al3", "space_group": "Cmce", "property": "Bader charges", "method": {"name": "r²SCAN, with Bader's analysis of the density", "program": "our DFT code", "known_error": "In our tests on over 100 crystals, our DFT code's and VASP's mean charges of an element differed by 0.01 e in the median, and by about 0.3 e at most, in perchlorates, where our DFT code's match a calculation with all the electrons."}, "notes": ["Sites are numbered by element in the order of the structure's list, and are given only where an element's atoms differ by 0.05 e or more.", "A Bader charge is not an oxidation state: in a salt it's usually smaller, and in an alloy it also counts how the atoms share the space.", "Our own script averages the atoms' charges, and gives any maximum of the density on a bond between two like atoms of a non-metal or metalloid to those atoms.", "Electrons between the atoms, as in an electride, count as an atom's unless the density has a maximum there."], "values": {"mean_charges_e": {"La": 1.23, "Ni": -1.4, "Al": 1.05}, "charges_of_unlike_sites_e": {"Ni1": -1.21, "Ni2": -1.6, "Al1": 0.94, "Al2": 1.1}, "mean_basin_volumes_Å3": {"La": 20.7, "Ni": 19.2, "Al": 11.2}}, "structure": {"cell": {"a": 5.685, "b": 15.791, "c": 6.774}, "sites": [["La", "8f", 0, 0.1044, 0.424], ["Ni", "8e", 0.25, 0.4235, 0.25], ["Ni", "8f", 0, 0.1707, 0.0054], ["Al", "4a", 0, 0, 0], ["Al", "8e", 0.25, 0.2647, 0.25]], "relaxed_in": "r²SCAN", "starting_structure": "a guess, made by putting other elements into a known structure and scaling its cell"}, "ground_state": {"method": "r²SCAN", "program": "our DFT code", "energy_above_hull_meV_per_atom": 92, "magnetic_order": "none"}, "run_times": {"this_property": ["Our DFT code, r²SCAN single point with Bader charges (18 atoms, 320 k-points): 41 s on 16 vCPUs (Intel Xeon)."]}}